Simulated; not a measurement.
{"series": "Selective deposition: Ru(tmm)(CO)₃ [tricarbonyl(trimethylenemethane)ruthenium] on a layer of AcOH [acetic acid] on each surface", "what_changes": "the surface", "about": "These values are gathered from the members' own records, and the series may have further members that aren't given here. A pair of members is compared in the methods that have both. The methods disagree on it if two put it in opposite orders, each by more than any stated margin, and it's otherwise too close to tell if one is within that margin. Signs are counted likewise. A percentage is null where the mean size is within the margin. Agreement between methods doesn't show that they're right.", "quantities": [{"quantity": "the whole precursor's adsorption energy on the full layer, in eV", "methods_and_checks": ["Plane-wave PAW DFT on slabs in the DFT code. Learned potentials proposed the structures, r²SCAN+rVV10 converged them, and any other method is a single point on those. Energies have no zero-point terms. Each member has the fastest of its searched reactions, by transition-state theory at 250 °C and 10 Pa, so the sort can change along the series. A product can fall back until its by-product leaves, or until a further step uses it up, which is assumed to take a second. An H atom that splits off an arriving molecule on a metal is assumed not to return. The layer is one packing in a small periodic cell, on an ideal slab, and a missing molecule repeats in every cell. A real layer has a range of gaps, and boundaries and dirt, and can spread aside to make room. A co-reactant can also change it, as by hydrolysing a silane's remaining ligands. So these numbers don't say whether a real film grows. No barrier in a layer has been checked against a measurement. Forty cases on layers were searched again, from another seed and with twice the effort. In r²SCAN+rVV10, 76 bound states moved by 0.06 eV on average (5% of the binding), and three were lower by 0.2 to 0.9 eV. 126 reactions' tops moved by 0.15 eV (13% of their mean distance from the gas's level): 12 were lower by 0.2 to 1.3 eV, and 14 higher by 0.2 to 1.0. So the fastest rate at 250 °C moved over a hundredfold on 17 of 75 faces. Both searches share their potentials and their rules for sites, and can miss the same path. These are calculated steps on ideal slabs, and no forecast of whether or where a film grows, even where the methods agree. A rule that we built on such steps called 22 of 50 published cases of selective deposition rightly (44%), where always saying “no selectivity” gets 25."], "members": [{"member": "Cu₂O(100) with 5.6 bridging OH per nm² (a model of copper's native oxide)", "r²SCAN+rVV10": -0.47, "rev-vdW-DF2": -0.37, "optB88-vdW": -0.57, "HSE06-D3(BJ)": -0.44}, {"member": "a disordered RuO₂ layer on Ru(0001), with 3.8 OH per nm² (a model of ruthenium's native oxide)", "r²SCAN+rVV10": -0.87, "rev-vdW-DF2": -0.74, "optB88-vdW": -1.01}, {"member": "amorphous Al₂O₃ with 7.2 OH per nm²", "r²SCAN+rVV10": -0.55, "rev-vdW-DF2": -0.43, "optB88-vdW": -0.7, "HSE06-D3(BJ)": -0.51, "ωB97M-V": -0.6}, {"member": "amorphous HfO₂ with 6.7 OH per nm²", "r²SCAN+rVV10": -0.64, "rev-vdW-DF2": -0.57, "optB88-vdW": -0.82, "HSE06-D3(BJ)": -0.65, "ωB97M-V": -0.69}, {"member": "amorphous MoO₃ with 4.1 OH per nm² (a model of molybdenum's native oxide)", "r²SCAN+rVV10": -0.61, "rev-vdW-DF2": -0.46, "optB88-vdW": -0.75, "HSE06-D3(BJ)": -0.59}, {"member": "amorphous SiO₂ with 4.1 OH per nm²", "r²SCAN+rVV10": -0.61, "rev-vdW-DF2": -0.54, "optB88-vdW": -0.8, "HSE06-D3(BJ)": -0.64, "ωB97M-V": -0.66}, {"member": "amorphous Si₃N₄ with 4.3 NH₂ and 4.3 NH per nm²", "r²SCAN+rVV10": -0.65, "rev-vdW-DF2": -0.56, "optB88-vdW": -0.83, "HSE06-D3(BJ)": -0.67, "ωB97M-V": -0.73}, {"member": "amorphous Ta₂O₅ with 4.7 OH per nm²", "r²SCAN+rVV10": -0.88, "rev-vdW-DF2": -0.65, "optB88-vdW": -1.02, "HSE06-D3(BJ)": -0.89, "ωB97M-V": -0.94}, {"member": "amorphous TiO₂ with 4.1 OH per nm²", "r²SCAN+rVV10": -0.79, "rev-vdW-DF2": -0.68, "optB88-vdW": -0.98, "HSE06-D3(BJ)": -0.9, "ωB97M-V": -0.85}, {"member": "amorphous WO₃ with 4.1 OH per nm² (a model of tungsten's native oxide)", "r²SCAN+rVV10": -0.78, "rev-vdW-DF2": -0.64, "optB88-vdW": -0.97, "HSE06-D3(BJ)": -0.87}, {"member": "bare C54-TiSi₂(001)", "r²SCAN+rVV10": -0.75, "rev-vdW-DF2": -0.62, "optB88-vdW": -0.89}, {"member": "bare Co(0001)", "r²SCAN+rVV10": -0.33, "rev-vdW-DF2": -0.42, "optB88-vdW": -0.58}, {"member": "bare Cu(111)", "r²SCAN+rVV10": -0.35, "rev-vdW-DF2": -0.28, "optB88-vdW": -0.45}, {"member": "bare Mo(110)", "r²SCAN+rVV10": -0.52, "rev-vdW-DF2": -0.39, "optB88-vdW": -0.63}, {"member": "bare Pt(111)", "r²SCAN+rVV10": -0.38, "rev-vdW-DF2": -0.28, "optB88-vdW": -0.44}, {"member": "bare Ru(0001)", "r²SCAN+rVV10": -0.39, "rev-vdW-DF2": -0.3, "optB88-vdW": -0.48}, {"member": "bare W(110)", "r²SCAN+rVV10": -0.4, "rev-vdW-DF2": -0.31, "optB88-vdW": -0.48}, {"member": "hydroxylated monoclinic ZrO₂(-111), with 4.5 bridging OH per nm²", "r²SCAN+rVV10": -0.76, "rev-vdW-DF2": -0.59, "optB88-vdW": -0.89, "HSE06-D3(BJ)": -0.77, "ωB97M-V": -0.83}, {"member": "methylated amorphous SiO₂ (a model of SiOCH), with 2.8 Si–CH₃ and 1.4 OH per nm²", "r²SCAN+rVV10": -0.52, "rev-vdW-DF2": -0.46, "optB88-vdW": -0.68, "HSE06-D3(BJ)": -0.59, "ωB97M-V": -0.56}, {"member": "wurtzite CoO(0001) with 5.7 bridging OH per nm² (a model of cobalt's native oxide)", "note": "On the cobalt oxide, rev-vdW-DF2 and optB88-vdW nearly close the slab's gap (to 0.1 and 0.2 eV, against 0.9 in r²SCAN+rVV10 and 2.6 in HSE06-D3(BJ)), so their values there deserve less trust. For two layers' loss by heat they put the products 0.4 to 1.1 eV (18 to 36%) below r²SCAN+rVV10's, where HSE06-D3(BJ) put them 0.3 eV above.", "r²SCAN+rVV10": -0.42, "rev-vdW-DF2": -0.36, "optB88-vdW": -0.56, "HSE06-D3(BJ)": -0.43}]}, {"quantity": "the energy of the fastest reaction's top on the full layer, from the reactants, in eV", "methods_and_checks": ["Plane-wave PAW DFT on slabs in the DFT code. Learned potentials proposed the structures, r²SCAN+rVV10 converged them, and any other method is a single point on those. Energies have no zero-point terms. Each member has the fastest of its searched reactions, by transition-state theory at 250 °C and 10 Pa, so the sort can change along the series. A product can fall back until its by-product leaves, or until a further step uses it up, which is assumed to take a second. An H atom that splits off an arriving molecule on a metal is assumed not to return. The layer is one packing in a small periodic cell, on an ideal slab, and a missing molecule repeats in every cell. A real layer has a range of gaps, and boundaries and dirt, and can spread aside to make room. A co-reactant can also change it, as by hydrolysing a silane's remaining ligands. So these numbers don't say whether a real film grows. No barrier in a layer has been checked against a measurement. Forty cases on layers were searched again, from another seed and with twice the effort. In r²SCAN+rVV10, 76 bound states moved by 0.06 eV on average (5% of the binding), and three were lower by 0.2 to 0.9 eV. 126 reactions' tops moved by 0.15 eV (13% of their mean distance from the gas's level): 12 were lower by 0.2 to 1.3 eV, and 14 higher by 0.2 to 1.0. So the fastest rate at 250 °C moved over a hundredfold on 17 of 75 faces. Both searches share their potentials and their rules for sites, and can miss the same path. These are calculated steps on ideal slabs, and no forecast of whether or where a film grows, even where the methods agree. A rule that we built on such steps called 22 of 50 published cases of selective deposition rightly (44%), where always saying “no selectivity” gets 25."], "members": [{"member": "Cu₂O(100) with 5.6 bridging OH per nm² (a model of copper's native oxide)", "note": "[C₂H₃O₂]* + Ru(tmm)(CO)₃ → [C₂H₃O₂]Ru(tmm)(CO)₂* + CO, where the inhibitor's group is in square brackets.", "r²SCAN+rVV10": 1.51, "rev-vdW-DF2": 1.58, "optB88-vdW": 1.26, "HSE06-D3(BJ)": 1.28}, {"member": "a disordered RuO₂ layer on Ru(0001), with 3.8 OH per nm² (a model of ruthenium's native oxide)", "note": "Ru(tmm)(CO)₃ → Ru(tmm)(CO)₂* + CO. Its top is a constrained structure, and no saddle. The path was still rising at its top, so the true one may be higher, unless that rise was only the springs' strain.", "r²SCAN+rVV10": 0.73, "rev-vdW-DF2": 1.15, "optB88-vdW": 0.75}, {"member": "amorphous Al₂O₃ with 7.2 OH per nm²", "note": "[C₂H₃O₂]* + Ru(tmm)(CO)₃ → [C₂H₃O₂]Ru(tmm)(CO)₂* + CO, where the inhibitor's group is in square brackets.", "r²SCAN+rVV10": 1.22, "rev-vdW-DF2": 1.34, "optB88-vdW": 1.01, "HSE06-D3(BJ)": 1.29, "ωB97M-V": 1.0}, {"member": "amorphous HfO₂ with 6.7 OH per nm²", "note": "[C₂H₃O₂]* + Ru(tmm)(CO)₃ → [C₂H₃O₂]Ru(tmm)(CO)₂* + CO, where the inhibitor's group is in square brackets.", "r²SCAN+rVV10": 1.29, "rev-vdW-DF2": 1.34, "optB88-vdW": 1.08, "HSE06-D3(BJ)": 1.32, "ωB97M-V": 1.19}, {"member": "amorphous MoO₃ with 4.1 OH per nm² (a model of molybdenum's native oxide)", "note": "Ru(tmm)(CO)₃ → Ru(tmm)(CO)₂* + CO. Its top is a constrained structure, and no saddle.", "r²SCAN+rVV10": 1.2, "rev-vdW-DF2": 1.24, "optB88-vdW": 0.95, "HSE06-D3(BJ)": 1.12}, {"member": "amorphous SiO₂ with 4.1 OH per nm²", "note": "[C₂H₃O₂]* + Ru(tmm)(CO)₃ → [C₂H₃O₂]Ru(tmm)(CO)₂* + CO, where the inhibitor's group is in square brackets.", "r²SCAN+rVV10": 1.25, "rev-vdW-DF2": 1.3, "optB88-vdW": 1.01, "HSE06-D3(BJ)": 1.24, "ωB97M-V": 1.07}, {"member": "amorphous Si₃N₄ with 4.3 NH₂ and 4.3 NH per nm²", "note": "[C₂H₃O₂]* + Ru(tmm)(CO)₃ → [C₂H₃O₂]Ru(tmm)(CO)₂* + CO, where the inhibitor's group is in square brackets.", "r²SCAN+rVV10": 1.32, "rev-vdW-DF2": 1.36, "optB88-vdW": 1.05, "HSE06-D3(BJ)": 1.34, "ωB97M-V": 1.17}, {"member": "amorphous Ta₂O₅ with 4.7 OH per nm²", "note": "Ru(tmm)(CO)₃ → Ru(tmm)(CO)₂* + CO.", "r²SCAN+rVV10": 0.91, "rev-vdW-DF2": 1.15, "optB88-vdW": 0.62, "HSE06-D3(BJ)": 0.88, "ωB97M-V": 0.6}, {"member": "amorphous TiO₂ with 4.1 OH per nm²", "note": "Ru(tmm)(CO)₃ → Ru(tmm)(CO)₂* + CO.", "r²SCAN+rVV10": 1.15, "rev-vdW-DF2": 1.28, "optB88-vdW": 0.9, "HSE06-D3(BJ)": 1.05, "ωB97M-V": 0.9}, {"member": "amorphous WO₃ with 4.1 OH per nm² (a model of tungsten's native oxide)", "note": "Ru(tmm)(CO)₃ → Ru(tmm)(CO)₂* + CO. Its top is a constrained structure, and no saddle.", "r²SCAN+rVV10": 0.95, "rev-vdW-DF2": 1.05, "optB88-vdW": 0.67, "HSE06-D3(BJ)": 0.96}, {"member": "bare C54-TiSi₂(001)", "note": "[C₂H₃O₂]* + Ru(tmm)(CO)₃ → [C₂H₃O₂]Ru(tmm)(CO)₂* + CO, where the inhibitor's group is in square brackets.", "r²SCAN+rVV10": 1.13, "rev-vdW-DF2": 1.2, "optB88-vdW": 0.88}, {"member": "bare Co(0001)", "note": "[C₂H₃O₂]* + Ru(tmm)(CO)₃ → [C₂H₃O₂]Ru(tmm)(CO)₂* + CO, where the inhibitor's group is in square brackets. Its top is a constrained structure, and no saddle.", "r²SCAN+rVV10": 1.7, "rev-vdW-DF2": 1.77, "optB88-vdW": 1.48}, {"member": "bare Cu(111)", "note": "[C₂H₃O₂]* + Ru(tmm)(CO)₃ → [C₂H₃O₂]Ru(tmm)(CO)₂* + CO, where the inhibitor's group is in square brackets.", "rev-vdW-DF2": 1.79, "optB88-vdW": 1.52}, {"member": "bare Mo(110)", "note": "Ru(tmm)(CO)₃ → C₇H₅O₃Ru* + H*, by C–H scission. Somewhere on its path inhibitors have moved across the face, with no barrier calculated for that.", "r²SCAN+rVV10": 0.1, "rev-vdW-DF2": 0.3, "optB88-vdW": 0.28}, {"member": "bare Pt(111)", "note": "[C₂H₃O₂]* + Ru(tmm)(CO)₃ → [C₂H₃O₂]Ru(tmm)(CO)₂* + CO, where the inhibitor's group is in square brackets.", "optB88-vdW": 1.47}, {"member": "bare Ru(0001)", "note": "[C₂H₃O₂]* + Ru(tmm)(CO)₃ → [C₂H₃O₂]Ru(tmm)(CO)₂* + CO, where the inhibitor's group is in square brackets.", "r²SCAN+rVV10": 1.99, "rev-vdW-DF2": 2.05, "optB88-vdW": 1.78}, {"member": "bare W(110)", "note": "[C₂H₃O₂]* + Ru(tmm)(CO)₃ → [C₂H₃O₂]Ru(tmm)(CO)₂* + CO, where the inhibitor's group is in square brackets.", "r²SCAN+rVV10": 1.44, "rev-vdW-DF2": 1.53, "optB88-vdW": 1.24}, {"member": "hydroxylated monoclinic ZrO₂(-111), with 4.5 bridging OH per nm²", "note": "[C₂H₃O₂]* + Ru(tmm)(CO)₃ → [C₂H₃O₂]Ru(tmm)(CO)₂* + CO, where the inhibitor's group is in square brackets.", "r²SCAN+rVV10": 1.36, "rev-vdW-DF2": 1.53, "optB88-vdW": 1.13, "HSE06-D3(BJ)": 1.37, "ωB97M-V": 1.06}, {"member": "methylated amorphous SiO₂ (a model of SiOCH), with 2.8 Si–CH₃ and 1.4 OH per nm²", "note": "Ru(tmm)(CO)₃ → Ru(tmm)(CO)₂* + CO.", "r²SCAN+rVV10": 1.22, "rev-vdW-DF2": 1.28, "optB88-vdW": 0.97, "HSE06-D3(BJ)": 1.19, "ωB97M-V": 1.02}, {"member": "wurtzite CoO(0001) with 5.7 bridging OH per nm² (a model of cobalt's native oxide)", "note": "[C₂H₃O₂]* + Ru(tmm)(CO)₃ → [C₂H₃O₂]Ru(tmm)(CO)₂* + CO, where the inhibitor's group is in square brackets. Somewhere on its path other bonds changed too, or an inhibitor was pushed up. On the cobalt oxide, rev-vdW-DF2 and optB88-vdW nearly close the slab's gap (to 0.1 and 0.2 eV, against 0.9 in r²SCAN+rVV10 and 2.6 in HSE06-D3(BJ)), so their values there deserve less trust. For two layers' loss by heat they put the products 0.4 to 1.1 eV (18 to 36%) below r²SCAN+rVV10's, where HSE06-D3(BJ) put them 0.3 eV above.", "r²SCAN+rVV10": 1.79, "rev-vdW-DF2": 1.83, "optB88-vdW": 1.51, "HSE06-D3(BJ)": 1.84}]}, {"quantity": "the whole precursor's adsorption energy on the layer with one molecule missing, in eV", "methods_and_checks": ["Plane-wave PAW DFT on slabs in the DFT code. Learned potentials proposed the structures, r²SCAN+rVV10 converged them, and any other method is a single point on those. Energies have no zero-point terms. Each member has the fastest of its searched reactions, by transition-state theory at 250 °C and 10 Pa, so the sort can change along the series. A product can fall back until its by-product leaves, or until a further step uses it up, which is assumed to take a second. An H atom that splits off an arriving molecule on a metal is assumed not to return. The layer is one packing in a small periodic cell, on an ideal slab, and a missing molecule repeats in every cell. A real layer has a range of gaps, and boundaries and dirt, and can spread aside to make room. A co-reactant can also change it, as by hydrolysing a silane's remaining ligands. So these numbers don't say whether a real film grows. No barrier in a layer has been checked against a measurement. Forty cases on layers were searched again, from another seed and with twice the effort. In r²SCAN+rVV10, 76 bound states moved by 0.06 eV on average (5% of the binding), and three were lower by 0.2 to 0.9 eV. 126 reactions' tops moved by 0.15 eV (13% of their mean distance from the gas's level): 12 were lower by 0.2 to 1.3 eV, and 14 higher by 0.2 to 1.0. So the fastest rate at 250 °C moved over a hundredfold on 17 of 75 faces. Both searches share their potentials and their rules for sites, and can miss the same path. These are calculated steps on ideal slabs, and no forecast of whether or where a film grows, even where the methods agree. A rule that we built on such steps called 22 of 50 published cases of selective deposition rightly (44%), where always saying “no selectivity” gets 25."], "members": [{"member": "Cu₂O(100) with 5.6 bridging OH per nm² (a model of copper's native oxide)", "r²SCAN+rVV10": -0.71, "rev-vdW-DF2": -0.56, "optB88-vdW": -0.86, "HSE06-D3(BJ)": -0.71}, {"member": "a disordered RuO₂ layer on Ru(0001), with 3.8 OH per nm² (a model of ruthenium's native oxide)", "r²SCAN+rVV10": -0.82, "rev-vdW-DF2": -0.61, "optB88-vdW": -0.94}, {"member": "amorphous Al₂O₃ with 7.2 OH per nm²", "r²SCAN+rVV10": -0.57, "rev-vdW-DF2": -0.48, "optB88-vdW": -0.77, "HSE06-D3(BJ)": -0.61, "ωB97M-V": -0.64}, {"member": "amorphous HfO₂ with 6.7 OH per nm²", "r²SCAN+rVV10": -0.52, "rev-vdW-DF2": -0.47, "optB88-vdW": -0.69, "HSE06-D3(BJ)": -0.56, "ωB97M-V": -0.56}, {"member": "amorphous MoO₃ with 4.1 OH per nm² (a model of molybdenum's native oxide)", "r²SCAN+rVV10": -0.57, "rev-vdW-DF2": -0.47, "optB88-vdW": -0.71, "HSE06-D3(BJ)": -0.58}, {"member": "amorphous SiO₂ with 4.1 OH per nm²", "r²SCAN+rVV10": -0.65, "rev-vdW-DF2": -0.53, "optB88-vdW": -0.79, "HSE06-D3(BJ)": -0.65, "ωB97M-V": -0.69}, {"member": "amorphous Si₃N₄ with 4.3 NH₂ and 4.3 NH per nm²", "r²SCAN+rVV10": -0.7, "rev-vdW-DF2": -0.54, "HSE06-D3(BJ)": -0.66, "ωB97M-V": -0.73}, {"member": "amorphous Ta₂O₅ with 4.7 OH per nm²", "r²SCAN+rVV10": -1.16, "rev-vdW-DF2": -1.0, "optB88-vdW": -1.38, "HSE06-D3(BJ)": -1.25, "ωB97M-V": -1.21}, {"member": "amorphous TiO₂ with 4.1 OH per nm²", "r²SCAN+rVV10": -0.79, "rev-vdW-DF2": -0.69, "optB88-vdW": -0.98, "HSE06-D3(BJ)": -0.92, "ωB97M-V": -0.83}, {"member": "amorphous WO₃ with 4.1 OH per nm² (a model of tungsten's native oxide)", "r²SCAN+rVV10": -0.78, "rev-vdW-DF2": -0.65, "optB88-vdW": -0.95, "HSE06-D3(BJ)": -0.9}, {"member": "bare C54-TiSi₂(001)", "r²SCAN+rVV10": -0.72, "rev-vdW-DF2": -0.6, "optB88-vdW": -0.85}, {"member": "bare Co(0001)", "r²SCAN+rVV10": -0.5, "rev-vdW-DF2": -0.6, "optB88-vdW": -0.86}, {"member": "bare Cu(111)", "r²SCAN+rVV10": -0.5, "rev-vdW-DF2": -0.35, "optB88-vdW": -0.6}, {"member": "bare Mo(110)", "r²SCAN+rVV10": -0.78, "rev-vdW-DF2": -0.64, "optB88-vdW": -0.83}, {"member": "bare Pt(111)", "r²SCAN+rVV10": -0.57, "rev-vdW-DF2": -0.42, "optB88-vdW": -0.68}, {"member": "bare Ru(0001)", "r²SCAN+rVV10": -0.47, "rev-vdW-DF2": -0.32, "optB88-vdW": -0.59}, {"member": "bare W(110)", "r²SCAN+rVV10": -0.34, "rev-vdW-DF2": -0.26, "optB88-vdW": -0.41}, {"member": "hydroxylated monoclinic ZrO₂(-111), with 4.5 bridging OH per nm²", "r²SCAN+rVV10": -0.91, "rev-vdW-DF2": -0.74, "optB88-vdW": -1.04, "HSE06-D3(BJ)": -1.0, "ωB97M-V": -1.0}, {"member": "wurtzite CoO(0001) with 5.7 bridging OH per nm² (a model of cobalt's native oxide)", "note": "On the cobalt oxide, rev-vdW-DF2 and optB88-vdW nearly close the slab's gap (to 0.1 and 0.2 eV, against 0.9 in r²SCAN+rVV10 and 2.6 in HSE06-D3(BJ)), so their values there deserve less trust. For two layers' loss by heat they put the products 0.4 to 1.1 eV (18 to 36%) below r²SCAN+rVV10's, where HSE06-D3(BJ) put them 0.3 eV above.", "r²SCAN+rVV10": -0.72, "rev-vdW-DF2": -0.57, "optB88-vdW": -0.87, "HSE06-D3(BJ)": -0.68}]}, {"quantity": "the energy of the fastest reaction's top on the layer with one molecule missing, from the reactants, in eV", "methods_and_checks": ["Plane-wave PAW DFT on slabs in the DFT code. Learned potentials proposed the structures, r²SCAN+rVV10 converged them, and any other method is a single point on those. Energies have no zero-point terms. Each member has the fastest of its searched reactions, by transition-state theory at 250 °C and 10 Pa, so the sort can change along the series. A product can fall back until its by-product leaves, or until a further step uses it up, which is assumed to take a second. An H atom that splits off an arriving molecule on a metal is assumed not to return. The layer is one packing in a small periodic cell, on an ideal slab, and a missing molecule repeats in every cell. A real layer has a range of gaps, and boundaries and dirt, and can spread aside to make room. A co-reactant can also change it, as by hydrolysing a silane's remaining ligands. So these numbers don't say whether a real film grows. No barrier in a layer has been checked against a measurement. Forty cases on layers were searched again, from another seed and with twice the effort. In r²SCAN+rVV10, 76 bound states moved by 0.06 eV on average (5% of the binding), and three were lower by 0.2 to 0.9 eV. 126 reactions' tops moved by 0.15 eV (13% of their mean distance from the gas's level): 12 were lower by 0.2 to 1.3 eV, and 14 higher by 0.2 to 1.0. So the fastest rate at 250 °C moved over a hundredfold on 17 of 75 faces. Both searches share their potentials and their rules for sites, and can miss the same path. These are calculated steps on ideal slabs, and no forecast of whether or where a film grows, even where the methods agree. A rule that we built on such steps called 22 of 50 published cases of selective deposition rightly (44%), where always saying “no selectivity” gets 25."], "members": [{"member": "Cu₂O(100) with 5.6 bridging OH per nm² (a model of copper's native oxide)", "note": "[C₂H₃O₂]* + Ru(tmm)(CO)₃ → [C₂H₃O₂]Ru(tmm)(CO)₂* + CO, where the inhibitor's group is in square brackets.", "r²SCAN+rVV10": 1.34, "rev-vdW-DF2": 1.53, "optB88-vdW": 1.24, "HSE06-D3(BJ)": 1.48}, {"member": "a disordered RuO₂ layer on Ru(0001), with 3.8 OH per nm² (a model of ruthenium's native oxide)", "note": "Ru(tmm)(CO)₃ → Ru(tmm)(CO)₂* + CO. Its top is a constrained structure, and no saddle. The path was still rising at its top, so the true one may be higher, unless that rise was only the springs' strain. Somewhere on its path other bonds changed too, or an inhibitor was pushed up.", "r²SCAN+rVV10": 0.49, "rev-vdW-DF2": 0.93, "optB88-vdW": 0.51}, {"member": "amorphous Al₂O₃ with 7.2 OH per nm²", "note": "[C₂H₃O₂]* + Ru(tmm)(CO)₃ → [C₂H₃O₂]Ru(tmm)(CO)₂* + CO, where the inhibitor's group is in square brackets.", "r²SCAN+rVV10": 1.36, "rev-vdW-DF2": 1.41, "optB88-vdW": 1.14, "HSE06-D3(BJ)": 1.35, "ωB97M-V": 1.25}, {"member": "amorphous HfO₂ with 6.7 OH per nm²", "note": "[C₂H₃O₂]* + Ru(tmm)(CO)₃ → [C₂H₃O₂]Ru(tmm)(CO)₂* + CO, where the inhibitor's group is in square brackets. Somewhere on its path other bonds changed too, or an inhibitor was pushed up.", "r²SCAN+rVV10": 1.27, "rev-vdW-DF2": 1.32, "optB88-vdW": 1.01, "HSE06-D3(BJ)": 1.2, "ωB97M-V": 1.07}, {"member": "amorphous MoO₃ with 4.1 OH per nm² (a model of molybdenum's native oxide)", "note": "O–H* + Ru(tmm)(CO)₃ → O–Ru(CO)₃(tmm·H)*. Its top is a constrained structure, and no saddle.", "r²SCAN+rVV10": 0.47, "rev-vdW-DF2": 0.58, "optB88-vdW": 0.34, "HSE06-D3(BJ)": 0.54}, {"member": "amorphous SiO₂ with 4.1 OH per nm²", "note": "O–H* + Ru(tmm)(CO)₃ → O–Ru(CO)₃(tmm·H)*.", "r²SCAN+rVV10": 0.79, "rev-vdW-DF2": 0.79, "optB88-vdW": 0.47, "HSE06-D3(BJ)": 0.77, "ωB97M-V": 0.73}, {"member": "amorphous Si₃N₄ with 4.3 NH₂ and 4.3 NH per nm²", "note": "[C₂H₃O₂]* + Ru(tmm)(CO)₃ → [C₂H₃O₂]Ru(tmm)(CO)₂* + CO, where the inhibitor's group is in square brackets.", "r²SCAN+rVV10": 1.07, "rev-vdW-DF2": 1.15, "optB88-vdW": 0.81, "HSE06-D3(BJ)": 1.09, "ωB97M-V": 0.88}, {"member": "amorphous Ta₂O₅ with 4.7 OH per nm²", "note": "O–H* + Ru(tmm)(CO)₃ → O–Ru(CO)₃(tmm·H)*.", "r²SCAN+rVV10": 0.02, "rev-vdW-DF2": 0.1, "optB88-vdW": -0.27, "HSE06-D3(BJ)": -0.11, "ωB97M-V": -0.01}, {"member": "amorphous TiO₂ with 4.1 OH per nm²", "note": "O–H* + Ru(tmm)(CO)₃ → O–Ru(CO)₃(tmm·H)*.", "r²SCAN+rVV10": 0.27, "rev-vdW-DF2": 0.35, "optB88-vdW": 0.08, "HSE06-D3(BJ)": 0.24, "ωB97M-V": 0.46}, {"member": "amorphous WO₃ with 4.1 OH per nm² (a model of tungsten's native oxide)", "note": "O–H* + Ru(tmm)(CO)₃ → O–Ru(CO)₃(tmm·H)*. Its top is a constrained structure, and no saddle.", "r²SCAN+rVV10": 0.21, "rev-vdW-DF2": 0.38, "optB88-vdW": 0.09, "HSE06-D3(BJ)": 0.22}, {"member": "bare C54-TiSi₂(001)", "note": "[C₂H₃O₂]* + Ru(tmm)(CO)₃ → [C₂H₃O₂]Ru(tmm)(CO)₂* + CO, where the inhibitor's group is in square brackets.", "r²SCAN+rVV10": 0.43, "rev-vdW-DF2": 0.56, "optB88-vdW": 0.33}, {"member": "bare Co(0001)", "note": "Ru(tmm)(CO)₃ → C₇H₅O₃Ru* + H*, by C–H scission. Somewhere on its path inhibitors have moved across the face, with no barrier calculated for that.", "r²SCAN+rVV10": 0.86, "rev-vdW-DF2": 1.13, "optB88-vdW": 1.0}, {"member": "bare Mo(110)", "note": "[O]* + Ru(tmm)(CO)₃ → [O]Ru(tmm)(CO)₂* + CO, where the inhibitor's group is in square brackets. Its top is a constrained structure, and no saddle.", "r²SCAN+rVV10": -0.09, "rev-vdW-DF2": 0.31, "optB88-vdW": 0.25}, {"member": "bare Pt(111)", "note": "[C₂H₃O₂]* + Ru(tmm)(CO)₃ → [C₂H₃O₂]Ru(tmm)(CO)₂* + CO, where the inhibitor's group is in square brackets.", "rev-vdW-DF2": 1.65, "optB88-vdW": 1.37}, {"member": "bare Ru(0001)", "note": "Ru(tmm)(CO)₃ → C₇H₅O₃Ru* + H*, by C–H scission.", "r²SCAN+rVV10": 1.52, "rev-vdW-DF2": 1.83, "optB88-vdW": 1.74}, {"member": "bare W(110)", "note": "Ru(tmm)(CO)₃ → Ru(tmm)(CO)₂* + CO*. Somewhere on its path inhibitors have moved across the face, with no barrier calculated for that. The full layer has an easier path, which does worse without the missing molecule.", "r²SCAN+rVV10": 2.0, "rev-vdW-DF2": 2.19, "optB88-vdW": 1.92}, {"member": "hydroxylated monoclinic ZrO₂(-111), with 4.5 bridging OH per nm²", "note": "Ru(tmm)(CO)₃ → Ru(tmm)(CO)₂* + CO. It rises to its products."}, {"member": "wurtzite CoO(0001) with 5.7 bridging OH per nm² (a model of cobalt's native oxide)", "note": "O–H* + Ru(tmm)(CO)₃ → O–Ru(CO)₃(tmm·H)*, where the product has changes beyond this equation (1 C–O bond formed with the face's O). Somewhere on its path other bonds changed too, or an inhibitor was pushed up. On the cobalt oxide, rev-vdW-DF2 and optB88-vdW nearly close the slab's gap (to 0.1 and 0.2 eV, against 0.9 in r²SCAN+rVV10 and 2.6 in HSE06-D3(BJ)), so their values there deserve less trust. For two layers' loss by heat they put the products 0.4 to 1.1 eV (18 to 36%) below r²SCAN+rVV10's, where HSE06-D3(BJ) put them 0.3 eV above.", "rev-vdW-DF2": 0.99, "optB88-vdW": 0.59, "HSE06-D3(BJ)": 1.18}]}]}